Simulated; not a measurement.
{"series": "Wet etching by HO₂⁻, as an oxidant, with 1 further water molecule: MH₂ with two M′H₃ groups, one of which leaves", "what_changes": "the elements M and M′", "about": "These values are gathered from the members' own records, and the series may have further members that aren't given here. A pair of members is compared in the methods that have both. The methods disagree on it if two put it in opposite orders, each by more than any stated margin, and it's otherwise too close to tell if one is within that margin. Signs are counted likewise. A percentage is null where the mean size is within the margin. Agreement between methods doesn't show that they're right.", "quantities": [{"quantity": "the free-energy barrier at 25 °C, in kJ/mol, as the largest rise from the separate reactants, their complex or an intermediate", "methods_and_checks": ["Each cluster is a free molecule, whose name gives the bond that breaks after a dash, or as atoms 1 and 2 of its SMILES, and one step's rate isn't a film's etch rate. The functionals' values are def2-TZVPD single points by PySCF 2.15.1, in SMD water unless another continuum is named, on B3LYP-D4's structures, which a learned potential proposed, and with B3LYP-D4's vibrations. Any CCSD(T) is Psi4 1.11's DLPNO, with MP2's correction to the basis limit and ωB97M-V's solvation. The separate reactants are the cluster alone, and the etchant with its waters, each at 1 mol/L but for water, which is pure. Every method's barrier is along the path whose top is the lowest found by ωB97M-V, though it may start from a minimum beside that path, and every method's highest free energy is on that same path, which needn't be the lowest by the other methods. These calculations missed their check against measurements. ωB97M-V's barriers are 13 kJ/mol (17%) off on average for molecules in water, and order 49 of 53 clearly different pairs rightly, but its differences are about as far off as the measured ones are large. Against films' etch rates it's 27 kJ/mol (30%) off for Si, Ge and their compounds, and 44 (54%) too low for metals' oxides. It orders only 24 of 35 clear pairs of films rightly, and wrongly makes nitride faster than silica in dilute HF, and Ge slower than Si in H₂O₂.", "The continuum alone hydrates a small ion too weakly, so with few waters the separate reactants lie too high, by tens of kJ/mol where there are none, and the levels above them are too low. The barrier can still be much higher, with so little water to carry a proton or hydrate the group that leaves.", "In our oxidations by peroxides, ωB97M-V is on average 14 kJ/mol (about 12% of the barrier) above CCSD(T) at 100 highest saddles whose O–O is over 1.7 Å, by up to 49, but on average level with it at 292 shorter ones. So a barrier with a long O–O is probably too high, and its choice between two mechanisms with unlike O–O lengths is unreliable.", "The products' complex is the lowest oxidised form that was found, which may lie further steps beyond the last saddle."], "members": [{"member": "SiH₂(SiH₃)–SiH₃", "note": "Oxidation in several steps.", "ωB97M-V": 36.5, "PBE0-D3(BJ)": 30.6, "r²SCAN-D4": 25.1, "LC-ωPBE-D3(BJ)": 60.7, "CCSD(T)": 31.6, "ωB97M-V in C-PCM": 26.1}, {"member": "SiH₂(GeH₃)–GeH₃", "note": "Oxidation in several steps.", "ωB97M-V": 38.6, "PBE0-D3(BJ)": 36.0, "r²SCAN-D4": 30.4, "LC-ωPBE-D3(BJ)": 63.3, "CCSD(T)": 36.6, "ωB97M-V in C-PCM": 36.5}, {"member": "GeH₂(SiH₃)–SiH₃", "note": "Oxidation in several steps.", "ωB97M-V": 33.4, "PBE0-D3(BJ)": 31.0, "r²SCAN-D4": 28.6, "LC-ωPBE-D3(BJ)": 58.5, "CCSD(T)": 32.0, "ωB97M-V in C-PCM": 35.7}, {"member": "GeH₂(GeH₃)–GeH₃", "note": "Oxidation in one step.", "ωB97M-V": 112.8, "PBE0-D3(BJ)": 98.6, "r²SCAN-D4": 70.7, "LC-ωPBE-D3(BJ)": 140.8, "ωB97M-V in C-PCM": 93.8}], "agreement": {"margin": 4.0, "all methods": {"on_each_member's_sign": {"agree": 4, "disagree": 0}, "on_each_pair's_order": {"agree": 3, "disagree": 0, "too_close_to_tell": 3}}, "PBE0-D3(BJ) against ωB97M-V": {"on_each_member's_sign": {"agree": 4, "disagree": 0}, "on_each_pair's_order": {"agree": 4, "disagree": 0, "too_close_to_tell": 2}, "mean_difference": -6.28, "mean_absolute_difference_as_percent_of_the_mean_size": 11.3, "mean_absolute_difference_in_changes_between_members_as_percent_of_their_mean_size": 16.1}, "r²SCAN-D4 against ωB97M-V": {"on_each_member's_sign": {"agree": 4, "disagree": 0}, "on_each_pair's_order": {"agree": 3, "disagree": 0, "too_close_to_tell": 3}, "mean_difference": -16.6, "mean_absolute_difference_as_percent_of_the_mean_size": 30.0, "mean_absolute_difference_in_changes_between_members_as_percent_of_their_mean_size": 47.9}, "LC-ωPBE-D3(BJ) against ωB97M-V": {"on_each_member's_sign": {"agree": 4, "disagree": 0}, "on_each_pair's_order": {"agree": 4, "disagree": 0, "too_close_to_tell": 2}, "mean_difference": 25.5, "mean_absolute_difference_as_percent_of_the_mean_size": 46.1, "mean_absolute_difference_in_changes_between_members_as_percent_of_their_mean_size": 4.9}, "ωB97M-V in C-PCM against ωB97M-V": {"on_each_member's_sign": {"agree": 4, "disagree": 0}, "on_each_pair's_order": {"agree": 3, "disagree": 0, "too_close_to_tell": 3}, "mean_difference": -7.3, "mean_absolute_difference_as_percent_of_the_mean_size": 15.3, "mean_absolute_difference_in_changes_between_members_as_percent_of_their_mean_size": 30.0}, "CCSD(T) against ωB97M-V": {"on_each_member's_sign": {"agree": 3, "disagree": 0}, "on_each_pair's_order": {"agree": 1, "disagree": 0, "too_close_to_tell": 2}, "mean_difference": -2.77, "mean_absolute_difference_as_percent_of_the_mean_size": 7.6, "mean_absolute_difference_in_changes_between_members_as_percent_of_their_mean_size": null}}}, {"quantity": "the path's highest free energy above the separate reactants at 25 °C, in kJ/mol", "methods_and_checks": ["Each cluster is a free molecule, whose name gives the bond that breaks after a dash, or as atoms 1 and 2 of its SMILES, and one step's rate isn't a film's etch rate. The functionals' values are def2-TZVPD single points by PySCF 2.15.1, in SMD water unless another continuum is named, on B3LYP-D4's structures, which a learned potential proposed, and with B3LYP-D4's vibrations. Any CCSD(T) is Psi4 1.11's DLPNO, with MP2's correction to the basis limit and ωB97M-V's solvation. The separate reactants are the cluster alone, and the etchant with its waters, each at 1 mol/L but for water, which is pure. Every method's barrier is along the path whose top is the lowest found by ωB97M-V, though it may start from a minimum beside that path, and every method's highest free energy is on that same path, which needn't be the lowest by the other methods. These calculations missed their check against measurements. ωB97M-V's barriers are 13 kJ/mol (17%) off on average for molecules in water, and order 49 of 53 clearly different pairs rightly, but its differences are about as far off as the measured ones are large. Against films' etch rates it's 27 kJ/mol (30%) off for Si, Ge and their compounds, and 44 (54%) too low for metals' oxides. It orders only 24 of 35 clear pairs of films rightly, and wrongly makes nitride faster than silica in dilute HF, and Ge slower than Si in H₂O₂.", "The continuum alone hydrates a small ion too weakly, so with few waters the separate reactants lie too high, by tens of kJ/mol where there are none, and the levels above them are too low. The barrier can still be much higher, with so little water to carry a proton or hydrate the group that leaves.", "In our oxidations by peroxides, ωB97M-V is on average 14 kJ/mol (about 12% of the barrier) above CCSD(T) at 100 highest saddles whose O–O is over 1.7 Å, by up to 49, but on average level with it at 292 shorter ones. So a barrier with a long O–O is probably too high, and its choice between two mechanisms with unlike O–O lengths is unreliable.", "The products' complex is the lowest oxidised form that was found, which may lie further steps beyond the last saddle."], "members": [{"member": "SiH₂(SiH₃)–SiH₃", "ωB97M-V": 36.5, "PBE0-D3(BJ)": 30.6, "r²SCAN-D4": 25.1, "LC-ωPBE-D3(BJ)": 60.7, "CCSD(T)": 31.6, "ωB97M-V in C-PCM": 19.3}, {"member": "SiH₂(GeH₃)–GeH₃", "ωB97M-V": 38.6, "PBE0-D3(BJ)": 36.0, "r²SCAN-D4": 30.4, "LC-ωPBE-D3(BJ)": 63.3, "CCSD(T)": 36.6, "ωB97M-V in C-PCM": 36.5}, {"member": "GeH₂(SiH₃)–SiH₃", "ωB97M-V": 33.1, "PBE0-D3(BJ)": 31.0, "r²SCAN-D4": 28.6, "LC-ωPBE-D3(BJ)": 58.5, "CCSD(T)": 32.0, "ωB97M-V in C-PCM": 33.8}, {"member": "GeH₂(GeH₃)–GeH₃", "ωB97M-V": 112.8, "PBE0-D3(BJ)": 98.6, "r²SCAN-D4": 70.7, "LC-ωPBE-D3(BJ)": 140.8, "ωB97M-V in C-PCM": 93.8}], "agreement": {"margin": 4.0, "all methods": {"on_each_member's_sign": {"agree": 4, "disagree": 0}, "on_each_pair's_order": {"agree": 3, "disagree": 0, "too_close_to_tell": 3}}, "PBE0-D3(BJ) against ωB97M-V": {"on_each_member's_sign": {"agree": 4, "disagree": 0}, "on_each_pair's_order": {"agree": 4, "disagree": 0, "too_close_to_tell": 2}, "mean_difference": -6.2, "mean_absolute_difference_as_percent_of_the_mean_size": 11.2, "mean_absolute_difference_in_changes_between_members_as_percent_of_their_mean_size": 16.4}, "r²SCAN-D4 against ωB97M-V": {"on_each_member's_sign": {"agree": 4, "disagree": 0}, "on_each_pair's_order": {"agree": 3, "disagree": 0, "too_close_to_tell": 3}, "mean_difference": -16.5, "mean_absolute_difference_as_percent_of_the_mean_size": 30.0, "mean_absolute_difference_in_changes_between_members_as_percent_of_their_mean_size": 48.1}, "LC-ωPBE-D3(BJ) against ωB97M-V": {"on_each_member's_sign": {"agree": 4, "disagree": 0}, "on_each_pair's_order": {"agree": 4, "disagree": 0, "too_close_to_tell": 2}, "mean_difference": 25.6, "mean_absolute_difference_as_percent_of_the_mean_size": 46.3, "mean_absolute_difference_in_changes_between_members_as_percent_of_their_mean_size": 5.0}, "ωB97M-V in C-PCM against ωB97M-V": {"on_each_member's_sign": {"agree": 4, "disagree": 0}, "on_each_pair's_order": {"agree": 3, "disagree": 0, "too_close_to_tell": 3}, "mean_difference": -9.4, "mean_absolute_difference_as_percent_of_the_mean_size": 17.6, "mean_absolute_difference_in_changes_between_members_as_percent_of_their_mean_size": 30.8}, "CCSD(T) against ωB97M-V": {"on_each_member's_sign": {"agree": 3, "disagree": 0}, "on_each_pair's_order": {"agree": 1, "disagree": 0, "too_close_to_tell": 2}, "mean_difference": -2.67, "mean_absolute_difference_as_percent_of_the_mean_size": 7.4, "mean_absolute_difference_in_changes_between_members_as_percent_of_their_mean_size": null}}}]}